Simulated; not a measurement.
{"material": "P6₃/mmc Ru(10-11) on F-43m ZnS(110)", "family": "metals on semiconductors and insulators", "design": {"substrate": "ZnS", "film": "Ru", "fit": 1}, "method": "One abrupt interface between two stoichiometric slabs in vacuum, at 0 K, with the film strained to the substrate. Each crystal was relaxed beforehand in r²SCAN+rVV10 in VASP. The learned potential PET-MAD ranked its faces and endings, and with D3 chose the arrangement, and but for a ferromagnet set the film's thinning and inner displacements and each slab's far face, which DFT holds as they are. r²SCAN+rVV10 in our DFT code (PAW, 480 eV, dipole correction) relaxed up to 6 Å on each side of the interface, and the same atoms of each slab alone, for up to three pairs of endings. The values are those of the pair with the highest work of separation less what its two cuts cost in the potential. Band edges are those of the unstrained bulk crystals in HSE06, plus any spin–orbit shift from r²SCAN in VASP, lined up by the atoms' potentials in each slab's middle, and followed to the interface along any field there.", "check_against_measurements": {"summary": "The barriers were compared with published measurements on 249 pairs, whatever face was measured and with a pair's two barriers related by its measured gap, and were 0.45 eV off for electrons and 0.53 for holes (root mean square), with the largest misses on wide gaps. Their differences between two substrates under one metal beat predicting none, though for electrons only narrowly without the gaps of over 5 eV, but those between two metals on one substrate didn't: they were 0.44 eV off against 0.38, though 70% of those measured at 0.2 eV or more had the right sign. The works were compared with those of 62 pairs, mostly from liquid drops on ceramics or glass and then raised by 28% (the median by which the solid metals' calculated surface energies exceed their liquids' measured surface tensions), and were 0.76 J/m² too high on average, most of all on nitrides, SiC and diamond, and their differences were worse than predicting none (1.04 against 0.54 J/m²). The dipole is unchecked. Where two metals' barriers were calculated to differ by 0.65 eV or more, the measured difference was typically a third of that, so a ranking of metals is the calculation's, and may not hold in real contacts. The 25 electron barriers that were calculated at 0.6 eV or less, with 1.5 eV or more for holes, were 0.5 eV too low on average. About a fifth of the library was added after this comparison: most of its magnets, ordered alloys and semimetals, every crystal of over 24 atoms, and those with Pr, Nd or a noble gas. Eleven electron barriers with those metals, seven of them Cr's, were then 0.77 eV off, or 0.43 without Cr on BN, which was 2.2 eV too low. Three more were stopped unfinished.", "properties": {"electron barrier": {"bar": "missed, with an error in a change of substrate of 0.63 eV, against a bar of 0.40 and 1.31 for predicting no change", "least_change_taken_as_resolved": "0.65 eV"}, "hole barrier": {"bar": "missed, with an error in a change of substrate of 0.80 eV, against a bar of 0.40 and 1.71 for predicting no change", "least_change_taken_as_resolved": "0.8 eV"}}, "failed": {"a barrier's change between two metals on one substrate": "an error of 0.44 eV, against a bar of 0.40 and 0.38 for predicting no change", "work of separation": "an error in a change of 1.04 J/m², against a bar of 0.45 and 0.54 for predicting no change"}}, "warnings": ["Nothing tests whether the two crystals would react, or whether this interface could be grown. Other faces, endings or oxygen contents can give very different values."], "caution": "Some of these results are doubtful; see the notes after them.", "substrate": {"formula": "ZnS", "space_group": "F-43m", "lattice_lengths_A": [5.37, 5.37, 5.37], "face": "(110)", "cells_in_the_ending": 1, "outer_planes_before_relaxing": "ZnS, ZnS at 1.9 Å", "hse06_gap_eV": 3.4, "spin_orbit_coupling_included": true, "bare_ionisation_energy_eV": 6.79, "bare_electron_affinity_eV": 3.39}, "film": {"formula": "Ru", "space_group": "P6_3/mmc", "lattice_lengths_A": [2.699, 2.699, 4.267], "face": "(10-11)", "cells_in_the_ending": 1, "outer_planes_before_relaxing": "Ru, Ru at 0.3 Å, Ru at 2.1 Å, Ru at 2.4 Å", "bare_work_function_eV": 5.0}, "fit": "6 cells of Ru(10-11) on 4 of ZnS(110), with [1-10-1] along [1-1-2], in 81.6 Å² and 152 atoms; the film is strained by +4.1% and −0.5% in the plane and −1.0% along its normal", "values": {"electron_barrier_eV": 0.87, "hole_barrier_eV": 2.54, "work_of_separation_J_per_m2": 2.4, "shortest_distance_across_A": 2.25, "interface_dipole_eV": 0.74}, "standard_errors": {}, "definitions": {"electron_barrier_eV": "The substrate's conduction edge less the Fermi level.", "hole_barrier_eV": "The Fermi level less the substrate's valence edge.", "work_of_separation_J_per_m2": "The energy to part the interface into two relaxed slabs, with the film still strained.", "shortest_distance_across_A": "The shortest distance between an atom of the substrate and one of the film.", "interface_dipole_eV": "How far joining raises the film's levels against the substrate's, from where a common vacuum level puts them."}, "search": ["the learned potential PET-MAD, with D3's dispersion, relaxed 32 placings, and has a work of separation of 2.44 J/m² for this one", "ZnS ends, before relaxing and in one cell of its face, in ZnS, ZnS at 1.9 Å", "Ru ends, before relaxing and in one cell of its face, in Ru, Ru at 0.3 Å, Ru at 2.1 Å, Ru at 2.4 Å"], "other_endings": [], "bonding": "shortest distance across 2.25 Å (Ru–S, the film's atom first); contacts within 1.17 times their covalent radii and 0.7 Å of both atoms' shortest: Ru–S 17.2 per nm² at 2.25–2.59 Å, Ru–Zn 17.2 per nm² at 2.41–2.70 Å", "structure": {"cell_A": [[3.798, 5.37, 0.0], [-11.392, 5.37, 0.0], [0.0, 0.0, 43.2]], "symbols": "Zn S Zn S Zn S Zn S Zn S Zn S Zn S Zn S Zn S Zn S Zn S Zn S Zn S Zn S Zn S Zn S Zn S Zn S Zn S Zn S Zn S Zn S Zn S Zn S Zn S Zn S Zn S Zn S Zn S Zn S Zn S Zn S Zn S Zn S Zn S Zn S Zn S Zn S Zn S Zn S Ru Ru Ru Ru Ru Ru Ru Ru Ru Ru Ru Ru Ru Ru Ru Ru Ru Ru Ru Ru Ru Ru Ru Ru Ru Ru Ru Ru Ru Ru Ru Ru Ru Ru Ru Ru Ru Ru Ru Ru Ru Ru Ru Ru Ru Ru Ru Ru Ru Ru Ru Ru Ru Ru Ru Ru Ru Ru Ru Ru Ru Ru Ru Ru Ru Ru Ru Ru Ru Ru Ru Ru", "substrate_atoms": 80, "positions_from_the_learned_potential_A": [[-5.7, 8.44, 7.48], [-7.6, 4.12, 6.91], [-7.59, 5.37, 8.85], [-5.7, 6.71, 8.96], [-5.7, 8.07, 10.86], [-7.59, 9.42, 10.81], [-7.6, 5.37, 12.73], [-5.7, 6.71, 12.73], [-5.7, 8.06, 14.63], [-7.6, 4.03, 14.63], [-7.6, 5.37, 16.53], [-5.7, 6.71, 16.53], [-5.7, 8.06, 18.43], [-7.6, 9.4, 18.43], [-7.59, 5.41, 20.26], [-5.69, 6.73, 20.36], [-5.58, 7.99, 22.31], [-7.61, 9.12, 22.02], [-7.57, 5.06, 24.16], [-5.17, 7.46, 24.66], [-5.7, 3.07, 7.48], [-3.8, 4.12, 6.91], [-3.8, 5.37, 8.85], [-1.9, 6.71, 8.96], [-5.7, 2.7, 10.86], [-7.59, 4.05, 10.81], [-3.8, 5.37, 12.73], [-1.9, 6.71, 12.73], [-5.7, 2.69, 14.63], [-3.8, 4.03, 14.63], [-3.8, 5.37, 16.53], [-1.9, 6.71, 16.53], [-1.9, 8.06, 18.43], [-7.6, 4.03, 18.43], [-3.81, 5.41, 20.27], [-1.89, 6.71, 20.32], [-1.9, 8.03, 22.21], [-7.58, 4.05, 22.13], [-4.28, 4.67, 24.36], [-1.93, 6.85, 24.26], [1.9, 3.07, 7.48], [-7.6, 9.49, 6.91], [-7.59, 10.74, 8.85], [-9.49, 6.71, 8.96], [1.9, 2.7, 10.86], [0.0, 4.05, 10.81], [3.8, 5.37, 12.73], [-9.49, 6.71, 12.73], [1.9, 2.69, 14.63], [-7.6, 9.4, 14.63], [0.0, 0.0, 16.53], [-9.49, 6.71, 16.53], [1.9, 2.69, 18.43], [-0.0, 4.03, 18.43], [3.76, 5.35, 20.31], [-9.54, 6.66, 20.35], [1.76, 2.54, 22.28], [0.1, 4.16, 22.2], [-7.92, 9.77, 24.1], [-9.96, 7.29, 24.65], [-1.9, 3.07, 7.48], [-0.0, 4.12, 6.91], [0.0, 5.37, 8.85], [-1.9, 1.34, 8.96], [-1.9, 2.7, 10.86], [-3.8, 4.05, 10.81], [-0.0, 5.37, 12.73], [-1.9, 1.34, 12.73], [-1.9, 2.69, 14.63], [-0.0, 4.03, 14.63], [0.0, 5.37, 16.53], [-1.9, 1.34, 16.53], [-1.9, 2.69, 18.43], [-3.8, 4.03, 18.43], [0.05, 5.43, 20.28], [-1.86, 1.42, 20.41], [-1.87, 2.92, 22.19], [-3.87, 4.09, 22.17], [0.71, 4.87, 24.35], [-2.01, 2.5, 24.49], [-7.79, 6.59, 36.29], [-5.33, 5.83, 36.0], [-4.12, 7.64, 34.36], [-6.68, 6.9, 34.04], [-4.92, 5.98, 32.32], [-7.48, 5.25, 31.98], [-6.33, 7.03, 30.32], [-3.82, 6.31, 29.98], [-7.14, 5.36, 28.28], [-5.23, 7.31, 27.94], [-3.44, 6.46, 26.1], [-6.0, 5.7, 25.96], [-2.1, 3.91, 36.29], [0.37, 3.14, 36.0], [1.57, 4.95, 34.36], [-0.98, 4.22, 34.04], [0.78, 3.29, 32.32], [-1.78, 2.57, 31.98], [-0.64, 4.34, 30.3], [1.88, 3.61, 29.98], [-1.44, 2.68, 28.29], [0.44, 4.64, 27.92], [2.24, 3.74, 26.23], [-0.29, 3.01, 25.93], [-7.16, 3.91, 36.29], [-4.7, 3.14, 36.0], [-3.49, 4.95, 34.36], [-6.04, 4.22, 34.04], [-4.29, 3.29, 32.32], [-3.05, 7.94, 31.98], [-5.7, 4.33, 30.3], [-3.19, 3.61, 29.97], [-2.7, 8.08, 28.28], [-4.61, 4.68, 27.91], [-2.81, 3.75, 26.28], [-5.39, 3.01, 25.98], [-1.46, 1.22, 36.29], [-10.39, 5.83, 36.0], [-9.18, 7.64, 34.36], [-0.35, 1.53, 34.04], [-9.98, 5.98, 32.32], [2.65, 5.25, 31.98], [-0.01, 1.65, 30.32], [-8.89, 6.3, 29.98], [2.97, 5.36, 28.27], [1.08, 1.98, 27.96], [-8.5, 6.43, 26.27], [-11.03, 5.69, 26.02], [-2.73, 6.59, 36.29], [-0.27, 5.83, 36.0], [-2.86, 2.27, 34.36], [-1.61, 6.9, 34.04], [0.14, 5.98, 32.32], [-2.41, 5.25, 31.98], [-1.27, 7.03, 30.32], [1.23, 6.3, 29.98], [-2.1, 5.37, 28.27], [-4.0, 1.96, 27.93], [-2.19, 1.05, 26.26], [-0.95, 5.71, 26.02], [-8.42, 9.28, 36.29], [-5.96, 8.51, 36.0], [-8.55, 4.95, 34.36], [-7.31, 9.59, 34.04], [-5.55, 8.66, 32.32], [-8.11, 7.94, 31.98], [-6.97, 9.71, 30.32], [-4.45, 8.98, 29.98], [-7.77, 8.04, 28.29], [-9.7, 4.66, 27.94], [-7.89, 3.76, 26.31], [-6.66, 8.46, 26.02]], "relaxed_positions_A": [[-5.7, 8.44, 7.48], [-7.6, 4.12, 6.91], [-7.59, 5.37, 8.85], [-5.7, 6.71, 8.96], [-5.7, 8.07, 10.86], [-7.59, 9.42, 10.81], [-7.6, 5.37, 12.73], [-5.7, 6.71, 12.73], [-5.7, 8.06, 14.63], [-7.6, 4.03, 14.63], [-7.6, 5.37, 16.53], [-5.7, 6.71, 16.53], [-5.7, 8.06, 18.43], [-7.6, 9.4, 18.43], [-7.59, 5.42, 20.27], [-5.69, 6.73, 20.35], [-5.61, 8.02, 22.31], [-7.64, 9.14, 22.03], [-7.5, 5.01, 24.17], [-5.21, 7.51, 24.62], [-5.7, 3.07, 7.48], [-3.8, 4.12, 6.91], [-3.8, 5.37, 8.85], [-1.9, 6.71, 8.96], [-5.7, 2.7, 10.86], [-7.59, 4.05, 10.81], [-3.8, 5.37, 12.73], [-1.9, 6.71, 12.73], [-5.7, 2.69, 14.63], [-3.8, 4.03, 14.63], [-3.8, 5.37, 16.53], [-1.9, 6.71, 16.53], [-1.9, 8.06, 18.43], [-7.6, 4.03, 18.43], [-3.82, 5.4, 20.29], [-1.9, 6.7, 20.31], [-1.92, 8.02, 22.22], [-7.59, 4.06, 22.12], [-4.25, 4.66, 24.37], [-1.97, 6.84, 24.29], [1.9, 3.07, 7.48], [-7.6, 9.49, 6.91], [-7.59, 10.74, 8.85], [-9.49, 6.71, 8.96], [1.9, 2.7, 10.86], [0.0, 4.05, 10.81], [3.8, 5.37, 12.73], [-9.49, 6.71, 12.73], [1.9, 2.69, 14.63], [-7.6, 9.4, 14.63], [0.0, 0.0, 16.53], [-9.49, 6.71, 16.53], [1.9, 2.69, 18.43], [0.0, 4.03, 18.43], [3.75, 5.35, 20.33], [-9.55, 6.66, 20.33], [1.75, 2.54, 22.28], [0.08, 4.15, 22.21], [-7.93, 9.78, 24.12], [-9.95, 7.26, 24.63], [-1.9, 3.07, 7.48], [-0.0, 4.12, 6.91], [0.0, 5.37, 8.85], [-1.9, 1.34, 8.96], [-1.9, 2.7, 10.86], [-3.8, 4.05, 10.81], [0.0, 5.37, 12.73], [-1.9, 1.34, 12.73], [-1.9, 2.69, 14.63], [0.0, 4.03, 14.63], [0.0, 5.37, 16.53], [-1.9, 1.34, 16.53], [-1.9, 2.69, 18.43], [-3.8, 4.03, 18.43], [0.05, 5.43, 20.3], [-1.87, 1.42, 20.4], [-1.89, 2.93, 22.2], [-3.89, 4.09, 22.17], [0.71, 4.84, 24.37], [-1.98, 2.49, 24.51], [-7.77, 6.6, 36.29], [-5.31, 5.83, 36.0], [-4.1, 7.64, 34.37], [-6.66, 6.91, 34.05], [-4.9, 5.98, 32.33], [-7.46, 5.26, 31.98], [-6.32, 7.02, 30.32], [-3.8, 6.3, 29.98], [-7.12, 5.35, 28.27], [-5.21, 7.31, 27.94], [-3.42, 6.44, 26.17], [-5.96, 5.71, 25.96], [-2.07, 3.91, 36.29], [0.39, 3.15, 36.0], [1.6, 4.96, 34.37], [-0.96, 4.22, 34.05], [0.8, 3.3, 32.33], [-1.76, 2.57, 31.98], [-0.62, 4.34, 30.31], [1.9, 3.62, 29.98], [-1.44, 2.65, 28.31], [0.45, 4.64, 27.93], [2.24, 3.73, 26.25], [-0.28, 2.99, 25.95], [-7.14, 3.91, 36.29], [-4.67, 3.15, 36.0], [-3.47, 4.96, 34.37], [-6.02, 4.22, 34.05], [-4.26, 3.3, 32.33], [-3.02, 7.94, 31.98], [-5.68, 4.33, 30.31], [-3.17, 3.62, 29.98], [-2.71, 8.05, 28.29], [-4.59, 4.67, 27.92], [-2.8, 3.71, 26.29], [-5.39, 3.0, 26.0], [-1.44, 1.23, 36.29], [-10.37, 5.83, 36.0], [-9.16, 7.64, 34.37], [-0.33, 1.54, 34.05], [-9.96, 5.98, 32.33], [2.67, 5.26, 31.98], [0.01, 1.64, 30.32], [-8.87, 6.28, 30.0], [2.96, 5.35, 28.27], [1.1, 1.96, 27.96], [-8.49, 6.42, 26.26], [-10.99, 5.67, 26.04], [-2.71, 6.6, 36.29], [-0.24, 5.83, 36.0], [-2.83, 2.27, 34.37], [-1.59, 6.91, 34.05], [0.17, 5.98, 32.33], [-2.39, 5.26, 31.98], [-1.25, 7.03, 30.31], [1.25, 6.29, 29.99], [-2.08, 5.35, 28.27], [-3.98, 1.95, 27.91], [-2.18, 1.03, 26.25], [-0.95, 5.72, 26.03], [-8.4, 9.28, 36.29], [-5.94, 8.52, 36.0], [-8.53, 4.96, 34.37], [-7.29, 9.59, 34.05], [-5.53, 8.67, 32.33], [-8.09, 7.94, 31.98], [-6.94, 9.71, 30.32], [-4.43, 8.98, 29.98], [-7.77, 8.02, 28.31], [-9.66, 4.67, 27.96], [-7.91, 3.74, 26.31], [-6.66, 8.46, 26.05]], "largest_force_eV_per_A": 0.019}, "notes_on_the_results": {"known_limit": "The crystals have begun to react or mix, which the values include, where atoms have lost at least half of their shortest bonds to their own crystal and are bonded to the other: 3 Zn of ZnS (from S to Ru) and 3 S of ZnS (from Zn to Ru). Against measurements of liquid metals on crystals with a gap, this method's works of separation did worse than predicting no change. They are those of ideal, clean faces, and can be many times the measured ones, above all on diamond, SiC and nitrides. Our DFT code often warns that a k-mesh, which is shifted off Γ, lacks the crystal's symmetry. For 107 bulk crystals with that warning, the HSE06 gaps were within 0.1 eV of VASP's. Its effect on the slabs is untested.", "warnings": ["The interface has rearranged, moving an atom of S in ZnS by 1.2 Å. The work includes that, and another search could end elsewhere."]}, "run_times": ["structure search with the learned potential PET-MAD and D3 (152 atoms): 242 s on 16 vCPUs (AMD EPYC).", "r²SCAN+rVV10 potentials and edges of a bulk crystal in our DFT code (2 atoms): 4 s on 16 vCPUs (AMD EPYC).", "HSE06 band edges of a bulk crystal in our DFT code (2 atoms): 9 s on 16 vCPUs (Intel Xeon).", "r²SCAN+rVV10 relaxation of a slab in our DFT code, 3 runs (72 to 152 atoms): 37 to 573 s each on 16 vCPUs (AMD EPYC).", "r²SCAN+rVV10 single point of a slab in our DFT code (152 atoms): 267 s on 60 vCPUs (AMD EPYC).", "r²SCAN+rVV10 single point of a slab in our DFT code, 2 runs (72 to 80 atoms): 43 to 88 s each on 16 vCPUs (AMD EPYC)."]}